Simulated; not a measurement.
{"subject": "Diffusion of N as an interstitial along the (011) twin boundary of TiSi2 (C54)", "series": ["Interstitials diffusing along the (011) twin boundary of TiSi2 (C54), in which the moving element changes", "Diffusion of N as an interstitial along grain boundaries of TiSi2 (C54), in which the boundary changes"], "method": "Plane-wave PAW r²SCAN, at a cutoff of 510 eV, with no spin–orbit coupling, zero-point energy, tunnelling or entropy. The periodic cell has 192 sites and one defect, 11.2 Å from its images. Its size is fixed, as are the atoms at its second boundary, 12.0 Å away. The perfect crystal's cell has 96 sites, and meshes that are about as dense. A learned potential proposed the defect's forms and the hops between them, some of several atoms at once, within about 4.5 Å of the boundary. An optimiser of ours then relaxed on r²SCAN's forces the forms that might be lowest, and the forms and saddles of the lowest routes, aiming at 0.03 eV/Å, on 4 k-points and with a Gaussian smearing of 0.25 eV. Those runs had no spin. Hops in which atoms pass from site to site in a ring round the cell, or that take an antisite about half its width from the rest of the defect, were left out. Each relaxed hop was traced from end to end, in steps that move no atom by more than about 1 Å, so a short one may have no points but its ends and its top. No frequencies were calculated. Each energy is a single point on 22 k-points, with a search for lower electronic states, extrapolated from a smearing of 0.15 eV. There the program solves a few k-points and interpolates to the rest, and the search's trials take a coarser mesh. The other methods are such single points on r²SCAN's deciding structures, on 22 k-points, scaled to their own volume of TiSi2: PBEsol (480 eV, lengths × 0.996) and RPBE (480 eV, lengths × 1.0114). Lengths, charges and moments are r²SCAN's. A route is a chain of hops that carries N on without end, at least partly along the named direction, and its migration barrier is its highest point over that defect's lowest form. Each migration barrier counts from the lowest state in its own cell, so where the boundary binds the mover it can have a higher one than the crystal and still carry more.", "known_errors": "In random cases without a gap, a second search, twice as hard and on another potential, changed the easiest direction's value by 0.03 eV on average (2% of the mean value), and by over 0.1 eV in 4 of 32, and the other direction's by 0.02 eV on average (1% of the mean value), and by over 0.1 eV in 3 of 32. In tests, mostly of metals' grain boundaries, a new search in a cell of about twice the area changed the easiest direction's value by 0.15 eV on average (8% of the mean value), and by over 0.1 eV in 7 of 12, and the other direction's by 0.13 eV on average (6% of the mean value), and by over 0.1 eV in 3 of 11. One ordered boundary or interface at 0 K isn't a real one, which is more disordered and has many routes.", "lab_check": "Too few measurements could be compared to pass or fail our migration barriers in conducting compounds. The mean error of r²SCAN was 1.56 eV for 3 loosely measured activation energies of guests in films of TiN (205% of their size, with all of ours too high). Such measurements disagree widely, and a film may have open gaps between its grains.", "clean_boundary": {"method": "r²SCAN", "crystal": "C54", "disorientation_deg": 88.03, "energy_J_m2": 0.273, "excess_volume_A": 0.12, "work_of_separation_J_m2": 3.71, "roomiest_hole_radius_A": 2.19, "roomiest_hole_radius_in_the_bulk_A": 1.74, "repeat_in_coincidence_cells": 1, "found_by": "A search of 1,394 trials on interatomic potentials, ranked by the learned PET-MAD, varied the grains' slide, the boundary's number of atoms and its repeat, at the crystal's composition. r²SCAN relaxed the lowest candidates, and this is the lowest of those that ended soundly, or the simplest that ties with it."}, "in_the_perfect_crystal": [{"defect": "N as an interstitial", "searched": {"PET-MAD": {"starts": 41, "forms": 6, "paths": 241}, "r²SCAN": {"forms": 4, "paths": 4, "further_tops_looked_at": 47}}, "forms": [{"form": "A", "N": {"neighbours_A": {"Si": [1.74, 1.74], "Ti": [1.88]}, "next_atom_beyond_those_A": 2.3, "Voronoi_volume_A3": 9.1, "Bader_charge_e": -2.22}, "over_the_lowest_form_eV": {"r²SCAN": 0.0}}, {"form": "B", "N": {"neighbours_A": {"Si": [1.81, 1.84, 1.91], "Ti": [1.89]}, "next_atom_beyond_those_A": 2.32, "Voronoi_volume_A3": 8.7, "Bader_charge_e": -2.31}, "over_the_lowest_form_eV": {"r²SCAN": 0.62}}, {"form": "C", "N": {"neighbours_A": {"Si": [1.76, 1.84], "Ti": [1.87, 2.02]}, "next_atom_beyond_those_A": 2.55, "Voronoi_volume_A3": 9.0, "Bader_charge_e": -2.11}, "over_the_lowest_form_eV": {"r²SCAN": 0.73}}], "main_hops": [{"hop": 1, "between_forms": ["B", "C"], "atoms_that_move_A": [["N", 0.44]], "N_at_the_top": {"neighbours_A": {"Si": [1.76, 1.84], "Ti": [1.87, 2.02]}, "next_atom_beyond_those_A": 2.55, "Voronoi_volume_A3": 9.0, "Bader_charge_e": -2.11}, "top": "Its higher end, as no barrier was found between the two.", "top_over_its_two_ends_eV": {"r²SCAN": [0.11, 0.0]}, "top_over_the_lowest_form_eV": {"r²SCAN": 0.73}}, {"hop": 2, "between_forms": ["B", "B"], "atoms_that_move_A": [["N", 2.49]], "N_at_the_top": {"neighbours_A": {"Si": [1.69, 1.71]}, "next_atom_beyond_those_A": 2.15, "Voronoi_volume_A3": 9.5, "Bader_charge_e": -2.22}, "top_over_its_two_ends_eV": {"r²SCAN": [0.28, 0.28]}, "top_over_the_lowest_form_eV": {"r²SCAN": 0.91}}, {"hop": 3, "between_forms": ["B", "C"], "atoms_that_move_A": [["N", 1.72]], "N_at_the_top": {"neighbours_A": {"Si": [1.71, 1.96], "Ti": [1.84]}, "next_atom_beyond_those_A": 2.33, "Voronoi_volume_A3": 9.3, "Bader_charge_e": -2.02}, "top_over_its_two_ends_eV": {"r²SCAN": [0.31, 0.2]}, "top_over_the_lowest_form_eV": {"r²SCAN": 0.93}}], "lowest_route_in_any_direction": {"hops_in_a_repeat": 6, "repeat_A": 5.92, "highest_hop": 3, "migration_barrier_eV": {"r²SCAN": 0.93, "PBEsol": 0.81, "RPBE": 0.82}}}], "at_the_boundary": [{"defect": "N as an interstitial", "searched": {"PET-MAD": {"starts": 84, "forms": 28, "paths": 708}, "r²SCAN": {"forms": 9, "paths": 7, "further_tops_looked_at": 19}}, "forms": [{"form": "A", "N": {"height_A": 1.19, "neighbours_A": {"Si": [1.72, 1.78], "Ti": [1.91]}, "next_atom_beyond_those_A": 2.31, "Voronoi_volume_A3": 9.8, "Bader_charge_e": -2.19}, "over_the_lowest_form_eV": {"r²SCAN": 0.0}}, {"form": "B", "N": {"height_A": 0.69, "neighbours_A": {"Si": [1.75, 1.86], "Ti": [1.89, 2.21]}, "next_atom_beyond_those_A": 2.65, "Voronoi_volume_A3": 9.7, "Bader_charge_e": -2.1}, "over_the_lowest_form_eV": {"r²SCAN": 0.51}}, {"form": "C", "N": {"height_A": 1.09, "neighbours_A": {"Si": [1.74, 1.87], "Ti": [1.87]}, "next_atom_beyond_those_A": 2.34, "Voronoi_volume_A3": 10.2, "Bader_charge_e": -2.07}, "over_the_lowest_form_eV": {"r²SCAN": 0.62}}, {"form": "D", "N": {"height_A": 1.07, "neighbours_A": {"Si": [1.77, 1.78], "Ti": [1.89, 2.03]}, "next_atom_beyond_those_A": 2.72, "Voronoi_volume_A3": 9.6, "Bader_charge_e": -2.11}, "over_the_lowest_form_eV": {"r²SCAN": 0.64}}, {"form": "E", "N": {"height_A": 1.15, "neighbours_A": {"Si": [1.74, 1.83, 2.06], "Ti": [2.18]}, "next_atom_beyond_those_A": 2.5, "Voronoi_volume_A3": 10.0, "Bader_charge_e": -2.22}, "over_the_lowest_form_eV": {"r²SCAN": 0.78}}, {"form": "F", "N": {"height_A": 0.59, "neighbours_A": {"Si": [1.72, 1.86], "Ti": [1.83]}, "next_atom_beyond_those_A": 2.41, "Voronoi_volume_A3": 10.8, "Bader_charge_e": -2.06}, "over_the_lowest_form_eV": {"r²SCAN": 0.83}}], "main_hops": [{"hop": 1, "between_forms": ["B", "A"], "atoms_that_move_A": [["N", 1.51]], "N_at_the_top": {"height_A": 0.64, "neighbours_A": {"Si": [1.74], "Ti": [1.85, 1.9]}, "next_atom_beyond_those_A": 2.56, "Voronoi_volume_A3": 10.6, "Bader_charge_e": -1.75}, "top_over_its_two_ends_eV": {"r²SCAN": [0.21, 0.71]}, "top_over_the_lowest_form_eV": {"r²SCAN": 0.71}}, {"hop": 2, "between_forms": ["A", "C"], "atoms_that_move_A": [["N", 1.68]], "N_at_the_top": {"height_A": 1.03, "neighbours_A": {"Si": [1.71, 2.25], "Ti": [1.84, 2.08]}, "next_atom_beyond_those_A": 2.71, "Voronoi_volume_A3": 10.5, "Bader_charge_e": -1.83}, "top_over_its_two_ends_eV": {"r²SCAN": [0.75, 0.14]}, "top_over_the_lowest_form_eV": {"r²SCAN": 0.75}}, {"hop": 3, "between_forms": ["E", "B"], "atoms_that_move_A": [["N", 1.12]], "N_at_the_top": {"height_A": 1.15, "neighbours_A": {"Si": [1.74, 1.83, 2.06], "Ti": [2.18]}, "next_atom_beyond_those_A": 2.5, "Voronoi_volume_A3": 10.0, "Bader_charge_e": -2.22}, "top": "Its higher end, as no barrier was found between the two.", "top_over_its_two_ends_eV": {"r²SCAN": [0.0, 0.28]}, "top_over_the_lowest_form_eV": {"r²SCAN": 0.78}}, {"hop": 4, "between_forms": ["F", "C"], "atoms_that_move_A": [["N", 1.34]], "N_at_the_top": {"height_A": 0.82, "neighbours_A": {"Si": [1.73, 2.12, 2.18], "Ti": [1.84, 2.28]}, "next_atom_beyond_those_A": 2.91, "Voronoi_volume_A3": 10.5, "Bader_charge_e": -1.98}, "top_over_its_two_ends_eV": {"r²SCAN": [0.13, 0.35]}, "top_over_the_lowest_form_eV": {"r²SCAN": 0.96}}, {"hop": 5, "between_forms": ["F", "D"], "atoms_that_move_A": [["N", 0.96]], "N_at_the_top": {"height_A": 0.68, "neighbours_A": {"Si": [1.76, 2.01, 2.15], "Ti": [1.86, 2.29]}, "next_atom_beyond_those_A": 2.87, "Voronoi_volume_A3": 10.1, "Bader_charge_e": -2.05}, "top_over_its_two_ends_eV": {"r²SCAN": [0.13, 0.33]}, "top_over_the_lowest_form_eV": {"r²SCAN": 0.96}}, {"hop": 6, "between_forms": ["A", "D"], "atoms_that_move_A": [["N", 1.75]], "N_at_the_top": {"height_A": 1.37, "neighbours_A": {"Si": [1.78, 2.17, 2.25], "Ti": [1.89, 1.92]}, "next_atom_beyond_those_A": 2.86, "Voronoi_volume_A3": 9.4, "Bader_charge_e": -1.91}, "top_over_its_two_ends_eV": {"r²SCAN": [0.97, 0.34]}, "top_over_the_lowest_form_eV": {"r²SCAN": 0.97}}, {"hop": 7, "between_forms": ["E", "D"], "atoms_that_move_A": [["N", 0.96], ["Si", 0.81]], "N_at_the_top": {"height_A": 1.17, "neighbours_A": {"Si": [1.74, 1.77], "Ti": [2.01, 2.03]}, "next_atom_beyond_those_A": 2.39, "Voronoi_volume_A3": 9.6, "Bader_charge_e": -2.2}, "top_over_its_two_ends_eV": {"r²SCAN": [0.29, 0.44]}, "top_over_the_lowest_form_eV": {"r²SCAN": 1.08}}], "lowest_route_along_[100]": {"hops_in_a_repeat": 4, "repeat_A": {"[100]": 4.78, "[01-1]": 0.0}, "highest_hop": 7, "migration_barrier_eV": {"r²SCAN": 1.08, "PBEsol": 0.89, "RPBE": 0.91}}, "lowest_route_along_[01-1]": {"hops_in_a_repeat": 8, "repeat_A": {"[100]": 0.0, "[01-1]": 5.92}, "highest_hop": 6, "migration_barrier_eV": {"r²SCAN": 0.97, "PBEsol": 0.81, "RPBE": 0.84}}}], "result": {"in the perfect crystal": {"migration_barrier_eV": {"r²SCAN": 0.93, "PBEsol": 0.81, "RPBE": 0.82}}, "along [100]": {"migration_barrier_eV": {"r²SCAN": 1.08, "PBEsol": 0.89, "RPBE": 0.91}}, "along [01-1]": {"migration_barrier_eV": {"r²SCAN": 0.97, "PBEsol": 0.81, "RPBE": 0.84}}, "segregation_energy_eV_negative_if_bound": {"r²SCAN": -0.31, "PBEsol": -0.31, "RPBE": -0.27}, "easiest_top_over_the_lowest_state_in_the_perfect_crystal_eV": {"r²SCAN": 0.66, "PBEsol": 0.51, "RPBE": 0.56}, "easiest_direction_less_the_perfect_crystal_eV": {"r²SCAN": 0.04, "PBEsol": 0.0, "RPBE": 0.02}, "agreement": "In r²SCAN, PBEsol and RPBE the difference is within 0.05 eV of zero.", "with_the_segregation_energy_counted": {"about": "That difference plus the segregation energy is the change in the activation energy of the flux that this defect carries, while it's dilute and in equilibrium with the perfect crystal. A strongly bound one soon fills its sites, and then gains less. Another defect may carry more.", "easiest_direction_less_the_perfect_crystal_eV": {"r²SCAN": -0.27, "PBEsol": -0.31, "RPBE": -0.26}, "agreement": "The methods agree on the sign. In r²SCAN, PBEsol and RPBE that flux has a lower activation energy along the boundary. They span 0.05 eV, or 16% of the largest."}, "log10_rates": {"about": "The common logarithm of (kT/h) exp(−E/kT), per second, with that migration barrier as E. The prefactor is assumed, and entropies and correlation are left out, so it may be off by a few powers of ten. It's for a defect that is already there.", "at_100_C": {"easiest direction": {"r²SCAN": -0.2, "PBEsol": 2.0, "RPBE": 1.5, "spread": 2.2}, "perfect crystal": {"r²SCAN": 0.3, "PBEsol": 2.0, "RPBE": 1.8, "spread": 1.7}}, "at_400_C": {"easiest direction": {"r²SCAN": 5.9, "PBEsol": 7.1, "RPBE": 6.9, "spread": 1.2}, "perfect crystal": {"r²SCAN": 6.2, "PBEsol": 7.1, "RPBE": 7.0, "spread": 0.9}}}}, "structures": {"of": "N as an interstitial, at the boundary, relaxed in r²SCAN", "cell_A": [[9.5577, 5.9227, 0.0], [-9.5577, 5.9227, 0.0], [0.0, 0.0, 23.9105]], "boundary_at_z_A": 11.96, "symbols": "Ti Ti Si Si Si Si Si Si Si Si Ti Ti Si Si Si Si Si Si Si Si Ti Ti Si Si Si Si Si Si Si Si Ti Ti Si Si Si Si Si Si Si Si Ti Ti Si Si Si Si Ti Ti Si Si Si Si Ti Ti Si Si Si Si Ti Ti Si Si Si Si Ti Ti Si Si Si Si Ti Ti Si Si Si Si Ti Ti Ti Ti Si Si Si Si Ti Ti Si Si Si Si Ti Ti Si Si Si Si Ti Ti Si Si Si Si Ti Ti Si Si Si Si Ti Ti Si Si Si Si Ti Ti Ti Ti Si Si Si Si Ti Ti Si Si Si Si Ti Ti Si Si Si Si Ti Ti Si Si Si Si Ti Ti Si Si Si Si Ti Ti Si Si Si Si Ti Ti Ti Ti Si Si Si Si Ti Ti Si Si Si Si Ti Ti Si Si Si Si Ti Ti Si Si Si Si Ti Ti Si Si Si Si Ti Ti Si Si Si Si Ti Ti N", "lowest_form_A": [[-4.14, 10.6, 0.0], [-0.64, 7.63, 0.0], [-1.78, 11.53, 1.15], [-3.0, 8.57, 1.15], [-0.6, 9.53, 1.99], [-4.18, 6.57, 1.99], [-0.6, 9.53, 21.92], [-4.18, 6.57, 21.92], [-3.0, 8.57, 22.76], [-1.78, 11.53, 22.76], [0.64, 4.67, 0.0], [4.14, 1.71, 0.0], [3.0, 5.61, 1.15], [1.78, 2.65, 1.15], [4.18, 3.61, 1.99], [0.6, 0.65, 1.99], [4.18, 3.61, 21.92], [0.6, 0.65, 21.92], [1.78, 2.65, 22.76], [3.0, 5.61, 22.76], [0.64, 10.6, 0.0], [4.14, 7.63, 0.0], [3.0, 11.53, 1.15], [1.78, 8.57, 1.15], [4.18, 9.53, 1.99], [0.6, 6.57, 1.99], [4.18, 9.53, 21.92], [0.6, 6.57, 21.92], [1.78, 8.57, 22.76], [3.0, 11.53, 22.76], [5.42, 10.6, 0.0], [8.92, 7.63, 0.0], [7.78, 11.53, 1.15], [6.56, 8.57, 1.15], [8.95, 9.53, 1.99], [5.38, 6.57, 1.99], [8.95, 9.53, 21.92], [5.38, 6.57, 21.92], [6.56, 8.57, 22.76], [7.78, 11.53, 22.76], [-1.78, 7.5, 3.02], [-3.01, 10.46, 3.02], [-4.2, 8.44, 3.98], [-0.6, 11.4, 3.97], [-1.8, 9.46, 5.01], [-3.01, 6.49, 5.01], [-0.61, 7.42, 5.95], [-4.2, 10.37, 5.98], [-1.81, 11.29, 6.92], [-3.01, 8.34, 6.9], [-4.2, 6.38, 7.97], [-0.59, 9.36, 7.92], [-3.0, 10.27, 8.93], [-1.81, 7.38, 8.88], [-4.18, 8.23, 9.96], [-0.6, 11.19, 9.98], [-1.77, 9.19, 10.82], [-3.0, 6.25, 10.79], [-0.57, 7.09, 11.9], [-4.13, 10.11, 11.96], [-2.96, 6.2, 13.1], [-1.75, 9.16, 13.11], [-4.14, 8.2, 13.96], [-0.58, 11.17, 13.96], [-2.98, 10.24, 14.99], [-1.76, 7.28, 14.99], [-0.58, 9.32, 15.95], [-4.17, 6.36, 15.95], [-2.98, 8.31, 16.99], [-1.78, 11.26, 16.99], [-4.17, 10.35, 17.94], [-0.59, 7.39, 17.94], [-2.98, 6.47, 18.9], [-1.78, 9.43, 18.9], [-0.59, 11.38, 19.94], [-4.18, 8.42, 19.94], [-1.77, 7.49, 20.89], [-3.0, 10.45, 20.89], [3.0, 1.58, 3.03], [1.77, 4.54, 3.03], [0.58, 2.51, 3.98], [4.18, 5.47, 3.97], [2.98, 3.53, 5.02], [1.78, 0.57, 5.01], [4.17, 1.49, 5.98], [0.58, 4.44, 5.97], [2.96, 5.35, 6.94], [1.78, 2.41, 6.94], [0.59, 0.45, 7.97], [4.17, 3.42, 7.98], [1.72, 4.39, 9.01], [3.0, 1.37, 8.92], [0.6, 2.24, 9.94], [4.14, 5.27, 10.0], [3.02, 3.23, 10.82], [1.8, 0.3, 10.82], [4.17, 1.22, 11.97], [0.7, 4.03, 12.1], [1.82, 0.28, 13.12], [3.08, 3.25, 13.15], [0.61, 2.21, 14.06], [4.2, 5.27, 13.97], [1.8, 4.3, 15.01], [3.02, 1.36, 15.0], [4.21, 3.39, 15.94], [0.6, 0.42, 15.96], [1.8, 2.38, 17.0], [3.0, 5.34, 16.99], [0.61, 4.43, 17.94], [4.19, 1.46, 17.94], [1.8, 0.54, 18.9], [3.0, 3.51, 18.9], [4.19, 5.46, 19.94], [0.6, 2.5, 19.94], [3.0, 1.57, 20.89], [1.78, 4.53, 20.89], [3.0, 7.5, 3.02], [1.78, 10.46, 3.03], [0.59, 8.44, 3.97], [4.19, 11.4, 3.98], [3.0, 9.45, 5.01], [1.78, 6.48, 5.02], [4.17, 7.4, 5.98], [0.59, 10.38, 5.95], [2.99, 11.29, 6.92], [1.79, 8.37, 6.91], [0.61, 6.45, 7.91], [4.19, 9.35, 7.97], [1.79, 10.28, 8.92], [2.99, 7.32, 8.9], [0.56, 8.32, 9.9], [4.19, 11.19, 9.96], [3.01, 9.2, 10.81], [1.82, 6.5, 10.88], [4.16, 7.16, 11.98], [0.65, 10.13, 11.96], [1.81, 6.23, 13.19], [3.01, 9.18, 13.12], [0.61, 8.22, 13.96], [4.2, 11.17, 13.97], [1.8, 10.24, 15.0], [3.02, 7.3, 15.01], [4.21, 9.33, 15.95], [0.61, 6.35, 15.95], [1.8, 8.31, 16.99], [3.0, 11.27, 17.0], [0.6, 10.35, 17.95], [4.19, 7.39, 17.94], [1.8, 6.47, 18.9], [3.0, 9.43, 18.9], [4.19, 11.38, 19.94], [0.6, 8.42, 19.94], [3.0, 7.49, 20.89], [1.78, 10.45, 20.89], [7.77, 7.5, 3.03], [6.55, 10.46, 3.02], [5.36, 8.43, 3.98], [8.96, 11.39, 3.97], [7.76, 9.44, 5.02], [6.56, 6.48, 5.01], [8.96, 7.4, 5.98], [5.38, 10.37, 5.97], [7.75, 11.29, 6.89], [6.55, 8.31, 6.93], [5.35, 6.36, 7.98], [8.96, 9.29, 7.97], [6.56, 10.26, 8.94], [7.76, 7.26, 8.91], [5.36, 8.2, 9.95], [8.79, 11.18, 9.55], [7.65, 9.06, 10.81], [6.56, 6.22, 10.82], [8.94, 7.16, 11.98], [5.42, 10.12, 11.96], [6.58, 6.21, 13.12], [7.78, 9.17, 13.12], [5.4, 8.21, 13.97], [8.97, 11.16, 14.0], [6.57, 10.25, 15.0], [7.79, 7.28, 15.0], [8.96, 9.31, 15.97], [5.39, 6.36, 15.96], [6.58, 8.31, 17.0], [7.78, 11.27, 17.0], [5.39, 10.36, 17.95], [8.97, 7.38, 17.95], [6.57, 6.47, 18.9], [7.78, 9.43, 18.9], [8.97, 11.38, 19.94], [5.37, 8.42, 19.94], [7.78, 7.49, 20.89], [6.56, 10.45, 20.89], [0.45, 5.37, 10.76]], "top_of_the_easiest_route_A": [[-4.14, 10.6, 0.0], [-0.64, 7.63, 0.0], [-1.78, 11.53, 1.15], [-3.0, 8.57, 1.15], [-0.6, 9.53, 1.99], [-4.18, 6.57, 1.99], [-0.6, 9.53, 21.92], [-4.18, 6.57, 21.92], [-3.0, 8.57, 22.76], [-1.78, 11.53, 22.76], [0.64, 4.67, 0.0], [4.14, 1.71, 0.0], [3.0, 5.61, 1.15], [1.78, 2.65, 1.15], [4.18, 3.61, 1.99], [0.6, 0.65, 1.99], [4.18, 3.61, 21.92], [0.6, 0.65, 21.92], [1.78, 2.65, 22.76], [3.0, 5.61, 22.76], [0.64, 10.6, 0.0], [4.14, 7.63, 0.0], [3.0, 11.53, 1.15], [1.78, 8.57, 1.15], [4.18, 9.53, 1.99], [0.6, 6.57, 1.99], [4.18, 9.53, 21.92], [0.6, 6.57, 21.92], [1.78, 8.57, 22.76], [3.0, 11.53, 22.76], [5.42, 10.6, 0.0], [8.92, 7.63, 0.0], [7.78, 11.53, 1.15], [6.56, 8.57, 1.15], [8.95, 9.53, 1.99], [5.38, 6.57, 1.99], [8.95, 9.53, 21.92], [5.38, 6.57, 21.92], [6.56, 8.57, 22.76], [7.78, 11.53, 22.76], [-1.78, 7.49, 3.02], [-3.0, 10.46, 3.02], [-4.18, 8.42, 3.97], [-0.59, 11.38, 3.97], [-1.78, 9.43, 5.01], [-2.99, 6.48, 5.01], [-0.59, 7.39, 5.97], [-4.16, 10.35, 5.96], [-1.79, 11.27, 6.91], [-2.98, 8.31, 6.92], [-4.19, 6.38, 7.97], [-0.6, 9.32, 7.96], [-2.99, 10.26, 8.92], [-1.77, 7.29, 8.94], [-4.17, 8.22, 9.96], [-0.6, 11.17, 9.97], [-1.79, 9.18, 10.82], [-3.02, 6.23, 10.82], [-0.63, 7.17, 11.98], [-4.18, 10.14, 11.95], [-3.02, 6.23, 13.13], [-1.8, 9.19, 13.12], [-4.19, 8.23, 13.96], [-0.61, 11.18, 13.96], [-3.01, 10.26, 15.0], [-1.8, 7.32, 15.0], [-0.61, 9.34, 15.97], [-4.2, 6.38, 15.95], [-3.01, 8.32, 17.0], [-1.8, 11.28, 17.0], [-4.2, 10.36, 17.94], [-0.61, 7.4, 17.95], [-3.0, 6.48, 18.9], [-1.8, 9.44, 18.9], [-0.6, 11.39, 19.94], [-4.2, 8.43, 19.94], [-1.78, 7.5, 20.89], [-3.0, 10.46, 20.89], [3.0, 1.57, 3.02], [1.78, 4.53, 3.02], [0.6, 2.5, 3.97], [4.2, 5.47, 3.97], [3.01, 3.51, 5.01], [1.79, 0.54, 5.0], [4.19, 1.46, 5.96], [0.6, 4.43, 5.96], [3.03, 5.38, 6.87], [1.79, 2.33, 6.85], [0.58, 0.42, 7.97], [4.23, 3.4, 7.94], [1.8, 4.27, 8.76], [2.98, 1.41, 8.94], [0.56, 2.15, 9.88], [4.25, 5.32, 9.91], [3.07, 3.32, 10.76], [1.8, 0.26, 10.81], [4.13, 1.24, 11.96], [0.56, 4.16, 12.13], [1.77, 0.3, 13.12], [3.01, 3.27, 13.12], [0.58, 2.25, 14.02], [4.16, 5.28, 13.97], [1.76, 4.34, 15.0], [2.98, 1.38, 14.99], [4.18, 3.41, 15.95], [0.58, 0.44, 15.96], [1.78, 2.4, 16.99], [2.98, 5.35, 17.0], [0.58, 4.44, 17.94], [4.17, 1.48, 17.95], [1.78, 0.56, 18.9], [2.98, 3.52, 18.9], [4.18, 5.47, 19.94], [0.59, 2.51, 19.94], [3.0, 1.58, 20.89], [1.77, 4.53, 20.89], [3.0, 7.5, 3.02], [1.78, 10.45, 3.02], [0.59, 8.43, 3.97], [4.19, 11.39, 3.97], [2.99, 9.44, 5.01], [1.79, 6.48, 5.0], [4.19, 7.41, 5.96], [0.6, 10.35, 5.96], [2.98, 11.28, 6.93], [1.79, 8.32, 6.91], [0.61, 6.37, 7.94], [4.2, 9.35, 7.96], [1.78, 10.24, 8.92], [3.02, 7.34, 8.9], [0.58, 8.21, 9.93], [4.18, 11.2, 9.95], [3.0, 9.2, 10.82], [1.87, 6.46, 10.95], [4.14, 7.16, 11.97], [0.63, 10.11, 11.97], [1.72, 6.29, 13.23], [2.99, 9.18, 13.13], [0.57, 8.27, 14.0], [4.17, 11.19, 13.96], [1.77, 10.27, 15.0], [3.0, 7.32, 15.03], [4.18, 9.35, 15.96], [0.58, 6.37, 15.97], [1.77, 8.33, 17.0], [2.98, 11.29, 17.0], [0.59, 10.37, 17.95], [4.17, 7.4, 17.95], [1.78, 6.48, 18.9], [2.99, 9.44, 18.9], [4.18, 11.39, 19.94], [0.59, 8.43, 19.94], [3.0, 7.5, 20.89], [1.77, 10.46, 20.89], [7.78, 7.5, 3.02], [6.56, 10.46, 3.02], [5.37, 8.43, 3.97], [8.97, 11.39, 3.97], [7.78, 9.44, 5.01], [6.57, 6.48, 5.01], [8.96, 7.39, 5.97], [5.38, 10.37, 5.97], [7.77, 11.28, 6.93], [6.58, 8.33, 6.92], [5.39, 6.38, 7.94], [8.95, 9.35, 7.99], [6.56, 10.26, 8.93], [7.77, 7.28, 8.91], [5.38, 8.22, 9.95], [8.89, 11.16, 10.01], [7.76, 9.15, 10.81], [6.57, 6.23, 10.82], [8.93, 7.16, 11.98], [5.4, 10.12, 11.96], [6.54, 6.23, 13.12], [7.71, 9.16, 13.14], [5.36, 8.22, 13.98], [8.88, 11.2, 14.03], [6.53, 10.27, 15.01], [7.76, 7.29, 15.01], [8.94, 9.32, 15.96], [5.36, 6.37, 15.96], [6.55, 8.32, 17.0], [7.76, 11.29, 17.0], [5.37, 10.37, 17.94], [8.95, 7.4, 17.95], [6.56, 6.48, 18.9], [7.76, 9.44, 18.9], [8.96, 11.39, 19.94], [5.36, 8.43, 19.94], [7.78, 7.5, 20.89], [6.55, 10.46, 20.89], [1.46, 4.77, 10.58]]}, "run_times": ["search for forms and paths on the learned potential PET-MAD (193 atoms): 7,541 s on 16 vCPUs (AMD EPYC).", "r²SCAN relaxations of forms, paths and saddles in the DFT code, 45 runs (97 to 193 atoms): 70 to 3,061 s each on 8 vCPUs (AMD EPYC, Intel Xeon).", "search for forms and paths on the learned potential PET-MAD, 20 runs (97 to 193 atoms): 2 to 2,106 s each on 8 vCPUs (AMD EPYC, Intel Xeon).", "r²SCAN single point, with a search for lower electronic states, in the DFT code, 13 runs (192 to 193 atoms): 40 to 50 s each on one H100.", "PBEsol stresses of the perfect crystal, for its lattice, in the DFT code (6 atoms): 76 s on 16 vCPUs (AMD EPYC).", "PBEsol single point, with a search for lower electronic states, in the DFT code, 5 runs (192 to 193 atoms): 25 to 33 s each on one H100.", "RPBE stresses of the perfect crystal, for its lattice, in the DFT code (6 atoms): 59 s on 16 vCPUs (AMD EPYC).", "RPBE single point, with a search for lower electronic states, in the DFT code, 5 runs (192 to 193 atoms): 25 to 31 s each on one H100.", "r²SCAN single point, with a search for lower electronic states, in the DFT code, 7 runs (96 to 97 atoms): 402 to 1,442 s each on 8 vCPUs (AMD EPYC, Intel Xeon).", "PBEsol single point, with a search for lower electronic states, in the DFT code, 4 runs (96 to 97 atoms): 216 to 330 s each on 8 vCPUs (AMD EPYC, AMD EPYC 9755, Intel Xeon).", "RPBE single point, with a search for lower electronic states, in the DFT code, 4 runs (96 to 97 atoms): 206 to 350 s each on 8 vCPUs (AMD EPYC, Intel Xeon)."]}